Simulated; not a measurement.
{"formula": "Na4ScSbO6", "space_group": "C2", "property": "effective masses", "method": {"name": "r²SCAN without spin–orbit coupling or phonons, as the bare bands' conductivity masses, averaged over each edge's carriers at 300 K", "program": "The DFT code and BoltzTraP2 26.3.1", "known_error": "We have no test on bands as narrow as its holes', whose masses depend strongly on the functional, and whose real carriers often hop as small polarons, while in our tests the electrons' masses of 12 semiconductors were 8% off HSE06's."}, "notes": ["A carrier's mass is the harmonic mean over directions.", "The distance to the next band is the least at one k-point, among the states within 0.1 eV of the edge.", "Coordinates of k are in the reciprocal axes of the conventional cell.", "The remaining notes are on the crystal's structure and ground state.", "The gap in r²SCAN is typically 20 to 30% too narrow, by our tests."], "structure": {"cell": {"a": 5.516, "b": 9.53, "c": 5.729, "beta": 109.2}, "sites": [["Na", "2a", 0, 0, 0], ["Na", "2a", 0, 0.3165, 0], ["Na", "2a", 0, 0.657, 0], ["Na", "2b", 0, 0.1584, 0.5], ["Sc", "2b", 0, 0.8258, 0.5], ["Sb", "2b", 0, 0.491, 0.5], ["O", "4c", 0.2008, 0.6503, 0.7102], ["O", "4c", 0.2313, 0.4771, 0.2928], ["O", "4c", 0.2444, 0.3474, 0.7105]], "relaxed_in": "r²SCAN", "starting_structure": "a guess, made by putting other elements into another crystal's structure, and relaxing or resizing it with learned potentials"}, "values": {"electron_mass_mₑ": 0.5, "electron_masses_by_direction_mₑ": {"at 10° from a": 0.44, "along b": 0.45, "at 10° from the normal to the ab plane": 0.63}, "electron_density_of_states_mass_mₑ": 0.49, "effective_density_of_conduction_states_at_300_K_per_cm3": 8.6e+18, "conduction_bottom_at": "Γ", "distance_to_the_next_conduction_band_eV": 2.12, "hole_mass_mₑ": 6.6, "hole_masses_by_direction_mₑ": {"at 5° from a": 4.5, "at 5° from the normal to the ab plane": 7.1, "along b": 11}, "hole_density_of_states_mass_mₑ": 14, "effective_density_of_valence_states_at_300_K_per_cm3": 1.3e+21, "valence_top_at": "near k = (0.37, 0.45, −0.17)", "distance_to_the_next_valence_band_eV": 0.11}, "ground_state": {"method": "r²SCAN", "program": "dft", "energy_above_hull_meV_per_atom": 0, "magnetic_order": "none"}, "run_times": {"this_property": ["r²SCAN single point with band energies, 5 runs (12 atoms, 4×4×4 k-mesh): from 5 s (bands at 129 k-points) to 11 s (bands at 320 k-points) on 16 vCPUs (AMD EPYC), summing to 43 s.", "r²SCAN single point with band energies (12 atoms, 4×4×4 k-mesh, bands at 1 k-point): 8 s on 4 vCPUs (Intel Xeon).", "BoltzTraP2, band interpolation and Boltzmann transport (12 atoms, 6 bands, 525 irreducible k-points): 11 s on 4 vCPUs (AMD EPYC).", "Together these used 13 vCPU-minutes."]}}